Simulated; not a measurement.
{"formula": "Fr2NaPbF6", "space_group": "Fm-3m", "property": "a calculation that gave no result", "of": {"calculation": "a fit to the energies of spin orders", "settings": {"transition": "Néel"}}, "method": {"name": "a fit to the energies of spin orders, for the crystal as relaxed in r²SCAN", "program": "The DFT code for the ground state"}, "notes": ["The remaining notes are on the crystal's structure and ground state.", "Nearly all the compounds of Fr from which the hull is built are copies of like elements' compounds, so a missing competing phase is likelier than usual.", "r²SCAN can choose the wrong magnetic order, or give one to a crystal that really has none."], "caution": "The crystal's structure or ground state is in some doubt; see the notes after the results.", "structure": {"cell": {"a": 9.213}, "sites": [["Fr", "8c", 0.25, 0.25, 0.25], ["Na", "4a", 0, 0, 0], ["Pb", "4b", 0.5, 0.5, 0.5], ["F", "24e", 0.2551, 0, 0]], "relaxed_in": "r²SCAN", "starting_structure": "a guess, made by putting other elements into another crystal's structure, with its cell estimated from like compounds, by learned potentials and a fit to DFT's volumes"}, "ground_state": {"method": "r²SCAN", "program": "dft", "energy_above_hull_meV_per_atom": 27, "magnetic_order": "antiferromagnetic"}, "notes_on_the_results": {"notes": ["The calculation in r²SCAN gave no ordering temperature. The couplings were to be fitted to the energies of collinear orders. 13 runs were made, in cells of up to 20 atoms, of which 8 are left out, for moments that changed their sizes or directions. The k-meshes have 49 to 125 points. That leaves too few to fix the couplings, so there are no values. Spins that turn over or change size with their order don't follow a Heisenberg model.", "The remaining notes are on the crystal's structure and ground state.", "In r²SCAN, a gap as narrow as this crystal's is often half the real one, or less.", "By the formula's charges, its Pb has a partly filled s shell, so in the real crystal those ions may split into two valences, and have no moments. In our tests the lowest forms of BaBiO₃, SrBiO₃ and BiO₂ had two Bi sites and no moments."]}, "run_times": {"this_calculation": ["r²SCAN single point, 14 runs (spin-polarised): from 25 s (10 atoms, 5×5×5 k-mesh) to 97 s (20 atoms, 64 k-points) on 4 vCPUs (Intel Xeon), summing to 13 min.", "r²SCAN single point (20 atoms, 49 k-points, spin-polarised): 18 s on 16 vCPUs (AMD EPYC).", "Together these used 59 vCPU-minutes."]}}